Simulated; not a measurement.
{"material": "Fm-3m MgSe(100) on Pa-3 PtAs₂(100)", "family": "junctions of semiconductors and insulators", "design": {"substrate": "PtAs2", "film": "MgSe", "fit": 1}, "method": "One abrupt interface between two stoichiometric slabs in vacuum, at 0 K, with the film strained to the substrate. Indices are on the axes of each space group's standard setting. Each crystal was relaxed beforehand in r²SCAN+rVV10 in VASP. The learned potential PET-MAD ranked its faces and endings, and with D3 chose the arrangement, and but for magnetic metals and some other magnets set the film's thinning and inner displacements and each slab's far face, which DFT holds as they are. r²SCAN+rVV10 in our DFT code (PAW, 480 eV, dipole correction) relaxed up to 6 Å on each side of the interface, and the same atoms of each slab alone, for up to three pairs of endings. The values are those of the pair with the highest work of separation less the cost of its two cuts, which is the potential's. Band edges are those of the unstrained bulk crystals in HSE06, plus any spin–orbit shift, lined up by the atoms' potentials in each slab's middle, and followed to the interface along any field there. The spin–orbit shifts of PtAs₂ and MgSe are from r²SCAN in VASP.", "check_against_measurements": {"summary": "The valence offsets were compared with published measurements on 103 pairs, whatever face was measured, and the conduction offsets on 40, many of them derived from measured gaps. They were 0.91 and 0.93 eV off (root mean square). Half of the valence offsets were within 0.38 eV, but 19 missed by over 1 eV, and the worst by 3.9 eV. Sorted afterwards, those with a face that is said to be made neutral by a partly filled plane, or with a warning of a field, did no better than predicting no change, and those with a gap of over 6 eV were about 1.2 eV off. The work and the dipole are unchecked. About a fifth of the library was added after this comparison: most of its magnets, ordered alloys and semimetals, every crystal of over 24 atoms, and those with Pr, Nd or a noble gas.", "properties": {"valence offset": {"bar": "missed, with a mean error in a change of 0.92 eV, against a bar of 0.35 and 1.76 for predicting no change", "least_change_taken_as_resolved": "0.95 eV"}, "conduction offset": {"bar": "missed, with a mean error in a change of 0.70 eV, against a bar of 0.35 and 1.42 for predicting no change", "least_change_taken_as_resolved": "0.95 eV"}}}, "known_limit": "Our DFT code often warns that a k-mesh, which is shifted off Γ, lacks the crystal's symmetry. For 107 bulk crystals with that warning, the HSE06 gaps were within 0.1 eV of VASP's. Its effect on the slabs is untested.", "warnings": ["Nothing tests how far the two crystals would react in time, or whether this interface could be grown. Other faces, endings or oxygen contents can give very different values."], "caution": "Some of these results are doubtful; see the notes after them.", "substrate": {"formula": "PtAs2", "space_group": "Pa-3", "lattice_lengths_A": [5.996, 5.996, 5.996], "face": "(100)", "cells_in_the_ending": 1, "outer_planes_before_relaxing": "As₂, Pt₂ at 0.7 Å, As₂ at 1.4 Å, As₂ at 3.0 Å", "on_the_relaxed_bare_face": "each element's outermost atom lies at a depth of 0.0 Å for As and 0.8 Å for Pt", "hse06_gap_eV": 0.64, "r2scan_rvv10_gap_without_spin_orbit_coupling_eV": 0.44, "spin_orbit_coupling_included": true, "bare_ionisation_energy_eV": 5.54, "bare_electron_affinity_eV": 4.9}, "film": {"formula": "MgSe", "space_group": "Fm-3m", "lattice_lengths_A": [5.451, 5.451, 5.451], "face": "(100)", "cells_in_the_ending": 1, "outer_planes_before_relaxing": "MgSe, MgSe at 2.7 Å", "on_the_relaxed_bare_face": "each element's outermost atom lies at a depth of 0.0 Å for Se and 0.2 Å for Mg", "note": "The lattice lengths are the unstrained crystal's, and the bare levels the strained film's.", "hse06_gap_eV": 2.54, "r2scan_rvv10_gap_without_spin_orbit_coupling_eV": 2.47, "spin_orbit_coupling_included": true, "bare_ionisation_energy_eV": 5.52, "bare_electron_affinity_eV": 2.98}, "fit": "5 cells of MgSe(100) on 2 of PtAs₂(100), with [031] along [011], in 71.9 Å² and 166 atoms; the film is strained by −1.6% and −1.6% in the plane and +1.1% along its normal", "values": {"valence_offset_eV": -1.17, "conduction_offset_eV": 0.73, "work_of_separation_J_per_m2": 0.53, "shortest_distance_across_A": 2.47, "interface_dipole_eV": -1.2, "alignment": "straddling (type I), with the lower conduction edge in PtAs₂ and the higher valence edge in PtAs₂"}, "standard_errors": {}, "definitions": {"valence_offset_eV": "The film's valence edge less the substrate's.", "conduction_offset_eV": "The film's conduction edge less the substrate's.", "work_of_separation_J_per_m2": "The energy to part the interface into two relaxed slabs, with the film still strained.", "shortest_distance_across_A": "The shortest distance between an atom of the substrate and one of the film.", "interface_dipole_eV": "How far joining raises the film's levels against the substrate's, from where a common vacuum level puts them."}, "search": ["the learned potential PET-MAD, with D3's dispersion, relaxed 32 placings, and has a work of separation of 0.71 J/m² for this one", "PtAs₂ ends, before relaxing and in one cell of its face, in As₂, Pt₂ at 0.7 Å, As₂ at 1.4 Å, As₂ at 3.0 Å", "MgSe ends, before relaxing and in one cell of its face, in MgSe, MgSe at 2.7 Å"], "other_endings": [], "bonding": "shortest distance across 2.47 Å (Se–As, the film's atom first); contacts within 1.17 times their covalent radii and 0.7 Å of both atoms' shortest: Se–As 1.4 per nm² at 2.47 Å, Mg–As 2.8 per nm² at 2.68–2.69 Å, Mg–Pt 1.4 per nm² at 2.71 Å, Se–Pt 1.4 per nm² at 2.88 Å", "structure": {"cell_A": [[5.996, 5.996, 0.0], [-5.996, 5.996, 0.0], [0.0, 0.0, 56.0]], "symbols": "As As Pt Pt As As As As Pt Pt As As As As Pt Pt As As As As Pt Pt As As As As Pt Pt As As As As Pt Pt As As As As Pt Pt As As As As Pt Pt As As As As Pt Pt As As As As Pt Pt As As As As Pt Pt As As As As Pt Pt As As As As Pt Pt As As As As Pt Pt As As As As Pt Pt As As As As Pt Pt As As Mg Se Mg Se Mg Se Mg Se Mg Se Mg Se Mg Se Mg Se Mg Se Mg Se Mg Se Mg Se Mg Se Mg Se Mg Se Mg Se Mg Se Mg Se Mg Se Mg Se Mg Se Mg Se Mg Se Mg Se Mg Se Mg Se Mg Se Mg Se Mg Se Mg Se Mg Se Mg Se Mg Se Mg Se Mg Se", "substrate_atoms": 96, "positions_from_the_learned_potential_A": [[3.76, 3.82, 7.29], [-0.77, 6.82, 7.29], [-0.06, 3.02, 8.07], [-2.94, 6.02, 8.07], [2.29, 2.33, 8.53], [0.7, 5.33, 8.53], [3.7, 5.29, 10.29], [-0.71, 8.29, 10.28], [0.01, 11.99, 10.93], [2.99, 2.99, 10.93], [-3.71, 6.7, 11.62], [0.71, 3.7, 11.62], [3.7, 3.7, 13.23], [-0.7, 6.69, 13.23], [-0.0, 3.0, 13.93], [-3.0, 6.0, 13.93], [2.3, 2.3, 14.63], [0.7, 5.3, 14.63], [3.7, 5.3, 16.23], [-0.7, 8.3, 16.23], [0.0, 0.0, 16.93], [3.0, 3.0, 16.93], [-3.7, 6.69, 17.62], [0.7, 3.7, 17.62], [3.7, 3.7, 19.23], [-0.7, 6.69, 19.23], [-0.0, 3.0, 19.93], [-3.0, 6.0, 19.93], [2.3, 2.3, 20.62], [0.7, 5.3, 20.62], [3.7, 5.3, 22.23], [-0.7, 8.3, 22.23], [0.0, 0.0, 22.92], [3.0, 3.0, 22.92], [-3.7, 6.69, 23.62], [0.7, 3.7, 23.62], [-2.29, 9.7, 25.22], [-0.7, 6.7, 25.23], [-0.02, 3.0, 25.92], [-2.99, 6.0, 25.93], [2.29, 2.3, 26.53], [0.7, 5.3, 26.6], [3.69, 5.34, 28.3], [-0.74, 8.28, 28.28], [-0.02, 0.04, 28.88], [2.98, 3.05, 28.77], [-3.81, 6.87, 29.44], [0.77, 3.76, 29.53], [-2.23, 3.82, 7.29], [-0.77, 0.82, 7.29], [-0.06, 9.02, 8.07], [3.06, 6.02, 8.07], [2.29, 8.33, 8.53], [-5.29, 5.33, 8.53], [-2.3, 5.29, 10.29], [-0.71, 2.29, 10.28], [0.01, 5.99, 10.93], [2.99, 8.99, 10.93], [2.29, 6.7, 11.62], [0.71, 9.7, 11.62], [-2.3, 3.7, 13.23], [5.3, 6.69, 13.23], [-0.0, 8.99, 13.93], [3.0, 6.0, 13.93], [2.3, 8.3, 14.63], [0.7, 11.29, 14.63], [-2.3, 5.3, 16.23], [-0.7, 2.3, 16.23], [-0.0, 6.0, 16.93], [3.0, 8.99, 16.93], [2.3, 6.69, 17.62], [0.7, 9.69, 17.62], [-2.3, 3.7, 19.23], [5.3, 6.69, 19.23], [-0.0, 8.99, 19.93], [3.0, 6.0, 19.93], [2.3, 8.3, 20.62], [0.7, 11.29, 20.62], [-2.3, 5.3, 22.23], [-0.7, 2.3, 22.23], [-0.0, 6.0, 22.92], [3.0, 8.99, 22.92], [2.3, 6.69, 23.62], [0.7, 9.69, 23.62], [-2.3, 3.71, 25.22], [-0.7, 0.7, 25.22], [0.0, 8.99, 25.93], [3.01, 5.99, 25.92], [2.3, 8.28, 26.55], [-5.3, 5.3, 26.56], [-2.26, 5.3, 28.31], [-0.71, 2.32, 28.29], [0.03, 6.0, 28.85], [-3.01, 3.04, 28.77], [2.25, 6.83, 29.52], [0.78, 9.81, 29.42], [5.59, 5.85, 48.48], [3.19, 4.65, 48.71], [3.19, 4.65, 45.95], [5.59, 5.85, 45.84], [5.59, 5.85, 43.12], [3.19, 4.65, 43.12], [3.19, 4.65, 40.37], [5.59, 5.85, 40.37], [5.59, 5.85, 37.61], [3.19, 4.65, 37.61], [3.23, 4.68, 34.83], [5.63, 5.84, 34.81], [2.03, 6.98, 32.15], [3.22, 4.57, 32.14], [-2.81, 4.65, 48.48], [0.79, 9.45, 48.71], [0.8, 9.45, 45.95], [-2.8, 4.65, 45.84], [-2.8, 4.65, 43.12], [0.8, 9.45, 43.12], [0.8, 9.45, 40.37], [-2.8, 4.65, 40.37], [-2.8, 4.65, 37.61], [0.8, 9.45, 37.61], [0.78, 9.49, 34.99], [-2.81, 4.66, 34.82], [5.44, 5.94, 31.61], [0.75, 9.44, 31.91], [-1.61, 8.25, 48.48], [-4.0, 7.05, 48.71], [-4.0, 7.05, 45.95], [-1.6, 8.25, 45.84], [-1.6, 8.25, 43.12], [-4.0, 7.05, 43.12], [-4.0, 7.05, 40.37], [-1.6, 8.25, 40.37], [-1.6, 8.25, 37.61], [-4.0, 7.05, 37.61], [-4.03, 7.04, 34.97], [-1.6, 8.22, 34.87], [0.74, 3.51, 32.15], [-4.01, 6.94, 32.01], [1.99, 7.05, 48.48], [-0.41, 5.85, 48.71], [-0.4, 5.85, 45.95], [1.99, 7.05, 45.84], [2.0, 7.05, 43.12], [-0.4, 5.85, 43.12], [-0.4, 5.85, 40.37], [2.0, 7.05, 40.37], [2.0, 7.05, 37.61], [-0.4, 5.85, 37.61], [-0.4, 5.85, 34.89], [1.94, 7.08, 34.81], [-1.67, 8.25, 32.24], [-0.5, 5.97, 31.81], [0.79, 3.45, 48.48], [-1.61, 2.25, 48.71], [-1.6, 2.25, 45.95], [0.79, 3.45, 45.84], [0.8, 3.45, 43.12], [-1.6, 2.25, 43.12], [-1.6, 2.25, 40.37], [0.8, 3.45, 40.37], [0.8, 3.45, 37.61], [-1.6, 2.25, 37.61], [-1.58, 2.22, 34.83], [0.81, 3.47, 34.83], [-2.74, 4.6, 32.17], [-1.61, 2.28, 32.16]], "relaxed_positions_A": [[3.76, 3.82, 7.29], [-0.77, 6.82, 7.29], [-0.06, 3.02, 8.07], [-2.94, 6.02, 8.07], [2.29, 2.33, 8.53], [0.7, 5.33, 8.53], [3.7, 5.29, 10.29], [-0.71, 8.29, 10.28], [0.01, 11.99, 10.93], [2.99, 2.99, 10.93], [-3.71, 6.7, 11.62], [0.71, 3.7, 11.62], [3.7, 3.7, 13.23], [-0.7, 6.69, 13.23], [0.0, 3.0, 13.93], [-3.0, 6.0, 13.93], [2.3, 2.3, 14.63], [0.7, 5.3, 14.63], [3.7, 5.3, 16.23], [-0.7, 8.3, 16.23], [0.0, 0.0, 16.93], [3.0, 3.0, 16.93], [-3.7, 6.69, 17.62], [0.7, 3.7, 17.62], [3.7, 3.7, 19.23], [-0.7, 6.69, 19.23], [0.0, 3.0, 19.93], [-3.0, 6.0, 19.93], [2.3, 2.3, 20.62], [0.7, 5.3, 20.62], [3.7, 5.3, 22.23], [-0.7, 8.3, 22.23], [0.0, 0.0, 22.92], [3.0, 3.0, 22.92], [-3.7, 6.69, 23.62], [0.7, 3.7, 23.62], [-2.29, 9.7, 25.24], [-0.69, 6.71, 25.23], [-0.01, 3.0, 25.93], [-2.99, 5.98, 25.88], [2.29, 2.27, 26.56], [0.69, 5.31, 26.63], [3.68, 5.41, 28.37], [-0.75, 8.36, 28.28], [-0.02, 0.14, 28.9], [2.96, 3.1, 28.74], [-3.77, 6.94, 29.47], [0.76, 3.82, 29.58], [-2.23, 3.82, 7.29], [-0.77, 0.82, 7.29], [-0.06, 9.02, 8.07], [3.06, 6.02, 8.07], [2.29, 8.33, 8.53], [-5.29, 5.33, 8.53], [-2.3, 5.29, 10.29], [-0.71, 2.29, 10.28], [0.01, 5.99, 10.93], [2.99, 8.99, 10.93], [2.29, 6.7, 11.62], [0.71, 9.7, 11.62], [-2.3, 3.7, 13.23], [5.3, 6.69, 13.23], [0.0, 8.99, 13.93], [3.0, 6.0, 13.93], [2.3, 8.3, 14.63], [0.7, 11.29, 14.63], [-2.3, 5.3, 16.23], [-0.7, 2.3, 16.23], [0.0, 6.0, 16.93], [3.0, 8.99, 16.93], [2.3, 6.69, 17.62], [0.7, 9.69, 17.62], [-2.3, 3.7, 19.23], [5.3, 6.69, 19.23], [0.0, 8.99, 19.93], [3.0, 6.0, 19.93], [2.3, 8.3, 20.62], [0.7, 11.29, 20.62], [-2.3, 5.3, 22.23], [-0.7, 2.3, 22.23], [0.0, 6.0, 22.92], [3.0, 8.99, 22.92], [2.3, 6.69, 23.62], [0.7, 9.69, 23.62], [-2.3, 3.7, 25.22], [-0.69, 0.69, 25.22], [0.01, 9.01, 25.93], [3.01, 6.0, 25.96], [2.3, 8.27, 26.57], [-5.28, 5.31, 26.6], [-2.31, 5.38, 28.26], [-0.7, 2.4, 28.27], [-0.01, 6.05, 28.86], [-3.03, 3.08, 28.77], [2.19, 6.9, 29.55], [0.75, 9.91, 29.44], [5.41, 6.05, 48.67], [3.01, 4.85, 48.89], [3.01, 4.85, 46.13], [5.41, 6.05, 46.02], [5.41, 6.05, 43.31], [3.01, 4.85, 43.31], [3.01, 4.85, 40.55], [5.41, 6.05, 40.55], [5.41, 6.05, 37.79], [3.01, 4.85, 37.79], [3.06, 4.86, 34.94], [5.4, 6.02, 35.11], [1.86, 7.18, 32.21], [3.11, 4.83, 32.26], [-2.99, 4.86, 48.67], [0.61, 9.65, 48.89], [0.62, 9.65, 46.13], [-2.98, 4.85, 46.02], [-2.98, 4.85, 43.31], [0.62, 9.65, 43.31], [0.62, 9.65, 40.55], [-2.98, 4.85, 40.55], [-2.98, 4.85, 37.79], [0.62, 9.65, 37.79], [0.6, 9.68, 35.16], [-2.96, 4.82, 35.02], [5.34, 6.25, 31.53], [0.62, 9.61, 31.89], [-1.79, 8.45, 48.67], [-4.18, 7.25, 48.89], [-4.18, 7.25, 46.13], [-1.78, 8.45, 46.02], [-1.78, 8.45, 43.31], [-4.18, 7.25, 43.31], [-4.18, 7.25, 40.55], [-1.78, 8.45, 40.55], [-1.78, 8.45, 37.79], [-4.18, 7.25, 37.79], [-4.23, 7.24, 35.09], [-1.74, 8.41, 34.98], [0.62, 3.68, 32.25], [-4.31, 7.2, 32.51], [1.81, 7.25, 48.67], [-0.59, 6.05, 48.89], [-0.58, 6.05, 46.13], [1.81, 7.25, 46.02], [1.82, 7.25, 43.31], [-0.58, 6.05, 43.31], [-0.58, 6.05, 40.55], [1.82, 7.25, 40.55], [1.82, 7.25, 37.79], [-0.58, 6.05, 37.79], [-0.58, 6.06, 35.14], [1.77, 7.29, 34.93], [-1.95, 8.4, 32.25], [-0.69, 6.17, 31.66], [0.61, 3.66, 48.67], [-1.79, 2.45, 48.89], [-1.78, 2.46, 46.13], [0.61, 3.65, 46.02], [0.62, 3.65, 43.31], [-1.78, 2.45, 43.31], [-1.78, 2.45, 40.55], [0.62, 3.65, 40.55], [0.62, 3.65, 37.79], [-1.78, 2.45, 37.79], [-1.74, 2.41, 34.91], [0.62, 3.72, 35.0], [-2.96, 4.92, 32.35], [-1.8, 2.56, 32.2]], "largest_force_eV_per_A": 0.062}, "notes_on_the_results": {"warnings": ["Alone, the slab of PtAs₂ has states deep in its gap, as a face that isn't fully reconstructed does. Its bare levels, the dipole and the work may therefore be far from a real surface's, and so may the line-up where the crystals hardly bond.", "The joined cell has next to no gap in r²SCAN, so the offsets depend on how the states there are filled.", "The comparison with measurements had no search of the whole zone, and took every spin–orbit shift from r²SCAN, so it doesn't test how the edges of PtAs₂ are found here."]}, "run_times": ["structure search with the learned potential PET-MAD and D3 (166 atoms): 267 s on 16 vCPUs (AMD EPYC).", "r²SCAN+rVV10 potentials and edges of a bulk crystal in our DFT code, 2 runs (2 to 12 atoms): 5 to 6 s each on 16 vCPUs (AMD EPYC).", "HSE06 band edges of a bulk crystal in our DFT code, 2 runs (2 to 12 atoms): 6 to 10 s each on 16 vCPUs (AMD EPYC).", "r²SCAN+rVV10 relaxation of a slab in our DFT code, 3 runs (70 to 166 atoms): 100 to 1,247 s each on 16 vCPUs (AMD EPYC).", "r²SCAN+rVV10 single point of a slab in our DFT code, 3 runs (70 to 166 atoms): 120 to 539 s each on 16 vCPUs (AMD EPYC, Intel Xeon).", "HSE06 band edges of PtAs₂, at listed points and over the zone, in our DFT code (12 atoms): 17 s on 16 vCPUs (AMD EPYC).", "HSE06 band edges of MgSe, at listed points and over the zone, in our DFT code (2 atoms): 5 s on 16 vCPUs (AMD EPYC)."]}